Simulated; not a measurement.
{"property": "energy of slip along a plane", "host": "AlN", "host_structure": "wurtzite", "slip": "slip by 1/3[1 -1 0 0] on (0 0 0 1), in the glide set", "condition": "−3% of normal strain", "series": ["The slip by 1/3[1 -1 0 0] on (0 0 0 1), in the glide set in wurtzite AlN, by normal strain"], "definition": "It's the generalised stacking-fault energy: the excess over the perfect crystal, for each unit of area, as the crystal above a plane slips on that below. Its highest value is the unstable fault energy, and isn't a dislocation's Peierls barrier. On the straight path the atoms and the cell relax only along the normal. No atom relaxes along the vector, and the plane keeps its smallest cell, so a lower route may exist. Where the plane has unlike gaps between its layers of atoms, the curve is for one of them, which the structure shows. The strain lies along the normal, with the plane's lattice held. Every functional's energy is at r²SCAN's constant normal stress, and counts the work done against that, which is most of the strain's effect, so their agreement on it says little.", "method": "r²SCAN, with plane waves and PAW, in a leaning periodic cell of 20 atoms with no vacuum, and one slip plane in its 24 Å. The learned potential PET-MAD mapped 77 shifts, up to 0.6 Å to either side of the straight path, in the unstrained neutral crystal. It found no route over 4% lower, and r²SCAN's top fell by under 2% when it was shaken and freed sideways. The plane waves faded out smoothly about a cutoff of 510 eV, with Gaussian smearing of 0.05 eV, and energies are taken to zero width. It was relaxed on 9×9×1 k-points, and its energy is on 15×15×1. The DFT code's search for lower electronic states ran on each final structure, and included magnetic ones. HSE06, PBEsol and LDA repeated the highest points and the end as single points on r²SCAN's structures, at 480, 480 and 480 eV. The structures were scaled by 1.002 for PBEsol and 0.994 for LDA, which brings the pure host to that functional's own volume. HSE06 took the coarser mesh, and its energies add r²SCAN's change from that to the finer one. There is no spin–orbit coupling, and no vibration or temperature. Neighbours are listed out to 2.30 Å, or to 1.22 times the nearest one's distance if that is more.", "known_errors": "The energy of slip hasn't been checked against measurements. Cells half as long again moved six curves' tops by 0.3% on average. A search on a wider grid, with about four times the points, found no lower unbroken path for any of 20 curves drawn at random. The effect of strain or of carriers hasn't been checked against measurements.", "geometry_r2SCAN": {"vector_in_the_printed_cells_ang": [0.0, 1.794, 0.0], "its_length_ang": 1.794, "gap_between_the_atomic_planes_ang": 0.54}, "straight_path": {"highest_energy_mJ_per_m2": {"r2SCAN": 2785, "HSE06": 2812, "PBEsol": 2676, "LDA": 2807}, "agreement": "The methods agree on the sign. They span 136, or 5% of their mean size.", "its_share_of_the_vector": 0.5, "steepest_slope_r2SCAN_GPa": 48.19, "curve_r2SCAN": {"share_of_the_vector": [0.1, 0.2, 0.3, 0.4, 0.5, 0.6, 0.7, 0.8, 0.9, 1.0], "energy_mJ_per_m2": [398, 1212, 2013, 2569, 2785, 2638, 2154, 1427, 678, 310], "restoring_stress_GPa": [38.71, 48.04, 39.17, 21.97, 1.92, -18.07, -35.1, -43.97, -35.74, 0.0], "expansion_along_the_normal_ang": [0.04, 0.12, 0.2, 0.26, 0.29, 0.28, 0.25, 0.2, 0.14, 0.11], "gap_on_the_mesh_eV": [5.26, 4.62, 3.81, 3.2, 2.94, 3.08, 3.42, 3.95, 4.43, 4.48], "shortest_distance_across_the_plane_ang": ["N–Al 1.80", "N–Al 1.76", "N–Al 1.74", "N–Al 1.73", "N–Al 1.72", "N–Al 1.73", "N–Al 1.74", "N–Al 1.77", "N–Al 1.81", "N–Al 1.88"]}, "at_the_highest_point_r2SCAN": {"on_the_coarser_mesh_mJ_per_m2": 2785, "nearest_inequivalent_atoms": [{"element": "N", "height_ang": -2.79, "neighbours_ang": "1 Al at 1.863, 3 Al at 1.879", "bader_charge_e": -2.5}, {"element": "Al", "height_ang": -2.23, "neighbours_ang": "1 N at 1.856, 3 N at 1.879", "bader_charge_e": 2.51}, {"element": "N", "height_ang": -0.37, "neighbours_ang": "2 Al at 1.725, 1 Al at 1.856", "bader_charge_e": -2.47}, {"element": "Al", "height_ang": 0.37, "neighbours_ang": "2 N at 1.725, 1 N at 1.862", "bader_charge_e": 2.48}, {"element": "N", "height_ang": 2.24, "neighbours_ang": "1 Al at 1.862, 3 Al at 1.880", "bader_charge_e": -2.52}, {"element": "Al", "height_ang": 2.8, "neighbours_ang": "1 N at 1.863, 3 N at 1.880", "bader_charge_e": 2.5}], "cell_ang": [[3.107, 0.0, 0.0], [1.554, 2.691, 0.0], [0.0, 0.897, 24.434]], "atoms_ang": ["Al 1.554 0.897 0.246", "N 1.554 0.897 2.109", "Al 3.107 1.794 2.672", "N 3.107 1.794 4.535", "Al 1.554 0.897 5.098", "N 1.554 0.897 6.962", "Al 3.107 1.794 7.520", "N 3.107 1.794 9.376", "Al 1.554 1.794 10.124", "N 1.554 1.794 11.987", "Al 3.107 2.691 12.549", "N 3.107 2.691 14.412", "Al 1.554 1.794 14.975", "N 1.554 1.794 16.838", "Al 3.107 2.691 17.401", "N 3.107 2.691 19.264", "Al 1.554 1.794 19.827", "N 1.554 1.794 21.690", "Al 3.107 2.691 22.254", "N 3.107 2.691 24.117"]}}, "energy_at_the_straight_path's_end_mJ_per_m2": {"r2SCAN": 310, "HSE06": 338, "PBEsol": 298, "LDA": 304}, "perfect_crystal_r2SCAN": {"space_group": "P6_3mc (186)", "unstrained_cell_to_which_the_indices_refer": {"a_ang": 3.107, "b_ang": 3.107, "c_ang": 4.979, "alpha": 90.0, "beta": 90.0, "gamma": 120.0}, "bulk_modulus_at_fixed_shape_and_sites_GPa": 211, "unstrained_gap_eV": 4.91, "stress_xx_yy_zz_GPa_tension_positive": [-3.7, -3.7, -11.4], "atoms": [{"element": "Al", "neighbours_ang": "4 N at 1.873", "bader_charge_e": 2.51}, {"element": "N", "neighbours_ang": "4 Al at 1.873", "bader_charge_e": -2.51}]}, "run_times": ["r²SCAN relaxation of the perfect crystal, in the DFT code (4 atoms): 10 s on 8 vCPUs (AMD EPYC).", "a search of paths of slip on the learned potential PET-MAD (12 atoms): 21 s on 16 vCPUs (AMD EPYC).", "r²SCAN single points of the perfect crystal, in the DFT code (20 atoms): 42 s on 8 vCPUs (Intel Xeon).", "r²SCAN relaxations and single points along a slip, in the DFT code, 2 runs (20 atoms): 191 to 581 s each on 16 vCPUs (Intel Xeon, Intel Xeon Platinum 8488C).", "HSE06 single points on r²SCAN's structures, in the DFT code (20 atoms): 157 s on 16 vCPUs (Intel Xeon 6975P-C).", "PBEsol search for the perfect crystal's volume, in the DFT code (4 atoms): 4 s on 8 vCPUs (AMD EPYC).", "PBEsol single points on r²SCAN's structures, in the DFT code (20 atoms): 30 s on 16 vCPUs (AMD EPYC).", "LDA search for the perfect crystal's volume, in the DFT code (4 atoms): 4 s on 8 vCPUs (AMD EPYC).", "LDA single points on r²SCAN's structures, in the DFT code (20 atoms): 28 s on 16 vCPUs (AMD EPYC)."]}